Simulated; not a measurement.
{"formula": "K3Sc(IO3)6", "space_group": "P-1", "property": "orbital make-up of the electronic states", "method": {"name": "r²SCAN, with Löwdin's projections of the states", "program": "our DFT code", "known_error": "In our tests on 61 crystals, our DFT code and VASP agreed within 0.05 eV on a centre and 1 point on a share nine times in ten, but another choice of orbitals often changes a share by 10 to 60% of itself, and typically moves a centre by 0.1 eV, or by 0.3 for an early metal's d and 0.7 for a metal's p."}, "notes": ["Our DFT code projects the states on free atoms' orbitals, made orthogonal by Löwdin's method, and our own script averages over energy, so counts and shares are approximate.", "A shell's centre is the mean energy of the middle 80% of its filled states, over all its element's atoms, and its marks are the means around their 10% and 90% points. Its count includes its share of the bonds, so a formally empty shell has one too.", "What a shell has below the lowest energy that is counted, as in the 2s bands of N, O and F, is left out, so its count can be short.", "Energies are from the valence-band top, and states are counted down to −12 eV, or −17 for K 3p. A shell may have gaps between its marks, so its centre is a mean and needn't be a level. Weight in a distant band can pull a mark far out, and the centre too.", "The shares of the highest filled and the lowest empty state are means over any states that are degenerate with them. Those within 0.3 eV can differ, since a flatter band nearby can outweigh that state.", "The rest of the states lies in shells that aren't named, such as most elements' outer s, or in no orbital, as between the atoms. Most metals' empty p shells aren't projected on, so their neighbours' counts and shares take in part of that weight.", "The d shell of Sc is wide enough to take in part of the neighbours' states, so its weight in the filled states can be too high.", "These states are calculated without spin–orbit coupling, which would split I 5p.", "The remaining notes are on the crystal's structure and ground state.", "The gap in r²SCAN is typically 20 to 30% too narrow, by our tests."], "values": {"filled_shells": {"K 3p": {"electrons_per_atom": 6.0, "centre_eV": -10.96, "lower_mark_eV": -11.2, "upper_mark_eV": -10.7}, "Sc 3d": {"electrons_per_atom": 1.1, "centre_eV": -3.04, "lower_mark_eV": -6.5, "upper_mark_eV": -1.0}, "I 5p": {"electrons_per_atom": 2.2, "centre_eV": -4.97, "lower_mark_eV": -7.0, "upper_mark_eV": -2.3}, "O 2p": {"electrons_per_atom": 5.0, "centre_eV": -2.2, "lower_mark_eV": -5.5, "upper_mark_eV": -0.6}}, "shares_within_0.3_eV_of_the_valence_band_top_percent": {"O 2p": 79, "I 5p": 8, "the rest": 12}, "shares_within_0.3_eV_of_the_conduction_band_bottom_percent": {"I 5p": 49, "O 2p": 26, "Sc 3d": 10, "the rest": 15}, "shares_of_the_highest_filled_state_percent": {"O 2p": 78, "I 5p": 9, "the rest": 13}, "shares_of_the_lowest_empty_state_percent": {"I 5p": 52, "O 2p": 27, "Sc 3d": 6, "the rest": 16}}, "structure": {"cell": {"a": 6.927, "b": 7.057, "c": 10.615, "alpha": 98.32, "beta": 108.69, "gamma": 102.63}, "sites": [["K", "1a", 0, 0, 0], ["K", "2i", 0.3749, 0.0379, 0.7931], ["Sc", "1g", 0, 0.5, 0.5], ["I", "2i", 0.141, 0.556, 0.88], ["I", "2i", 0.2159, 0.9659, 0.3986], ["I", "2i", 0.4378, 0.4652, 0.3062], ["O", "2i", 0.0033, 0.8572, 0.2348], ["O", "2i", 0.0565, 0.5973, 0.7056], ["O", "2i", 0.1089, 0.4223, 0.1011], ["O", "2i", 0.1135, 0.8115, 0.5021], ["O", "2i", 0.298, 0.8072, 0.9671], ["O", "2i", 0.3092, 0.4688, 0.5436], ["O", "2i", 0.3848, 0.1958, 0.2628], ["O", "2i", 0.4133, 0.848, 0.3755], ["O", "2i", 0.4471, 0.4632, 0.8166]], "relaxed_in": "r²SCAN", "starting_structure": "a guess, made by putting other elements into another crystal's structure, and relaxing or resizing it with learned potentials"}, "ground_state": {"method": "r²SCAN", "program": "our DFT code", "energy_above_hull_meV_per_atom": 0, "magnetic_order": "none"}, "notes_on_the_results": {"notes": ["The highest energy at which K 3p holds most of the states is −10.67 eV, with no empty range between that and the next filled states."]}, "run_times": {"this_property": ["Our DFT code, r²SCAN single point with density of states (28 atoms, 48 k-points, 486-point k-mesh for the density of states): 3.3 min on 16 vCPUs (Intel Xeon)."]}}